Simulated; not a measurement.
{"material": "Fm-3m CdO(100) on Pm-3m SrTiO₃(100)", "family": "junctions of semiconductors and insulators", "design": {"substrate": "SrTiO3", "film": "CdO", "fit": 1}, "method": "One abrupt interface between two stoichiometric slabs in vacuum, at 0 K, with the film strained to the substrate. Indices are on the axes of each space group's standard setting. Each crystal was relaxed beforehand in r²SCAN+rVV10 in VASP. The learned potential PET-MAD ranked its faces and endings, and with D3 chose the arrangement, and but for magnetic metals and some other magnets set the film's thinning and inner displacements and each slab's far face, which DFT holds as they are. r²SCAN+rVV10 in our DFT code (PAW, 480 eV, dipole correction) relaxed up to 6 Å on each side of the interface, and the same atoms of each slab alone, for up to three pairs of endings. The values are those of the pair with the highest work of separation less the cost of its two cuts, which is the potential's less what the bare slabs gain in DFT. Band edges are those of the unstrained bulk crystals in HSE06, plus any spin–orbit shift from r²SCAN in VASP, lined up by the atoms' potentials in each slab's middle, and followed to the interface along any field there.", "check_against_measurements": {"summary": "The valence offsets were compared with published measurements on 103 pairs, whatever face was measured, and the conduction offsets on 40, many of them derived from measured gaps. They were 0.91 and 0.93 eV off (root mean square). Half of the valence offsets were within 0.38 eV, but 19 missed by over 1 eV, and the worst by 3.9 eV. Sorted afterwards, those with a face that is said to be made neutral by a partly filled plane, or with a warning of a field, did no better than predicting no change, and those with a gap of over 6 eV were about 1.2 eV off. The work and the dipole are unchecked. About a fifth of the library was added after this comparison: most of its magnets, ordered alloys and semimetals, every crystal of over 24 atoms, and those with Pr, Nd or a noble gas.", "properties": {"valence offset": {"bar": "missed, with a mean error in a change of 0.92 eV, against a bar of 0.35 and 1.76 for predicting no change", "least_change_taken_as_resolved": "0.95 eV"}, "conduction offset": {"bar": "missed, with a mean error in a change of 0.70 eV, against a bar of 0.35 and 1.42 for predicting no change", "least_change_taken_as_resolved": "0.95 eV"}}}, "known_limit": "Our DFT code often warns that a k-mesh, which is shifted off Γ, lacks the crystal's symmetry. For 107 bulk crystals with that warning, the HSE06 gaps were within 0.1 eV of VASP's. Its effect on the slabs is untested.", "warnings": ["Nothing tests how far the two crystals would react in time, or whether this interface could be grown. Other faces, endings or oxygen contents can give very different values."], "caution": "Some of these results are doubtful; see the notes after them.", "substrate": {"formula": "SrTiO3", "space_group": "Pm-3m", "lattice_lengths_A": [3.902, 3.902, 3.902], "face": "(100)", "cells_in_the_ending": 1, "outer_planes_before_relaxing": "TiO₂, SrO at 2.0 Å", "on_the_relaxed_bare_face": "each element's outermost atom lies at a depth of 0.0 Å for O, 0.1 Å for Ti and 1.8 Å for Sr", "hse06_gap_eV": 3.34, "r2scan_rvv10_gap_without_spin_orbit_coupling_eV": 2.27, "spin_orbit_coupling_included": true, "bare_ionisation_energy_eV": 7.11, "bare_electron_affinity_eV": 3.77}, "film": {"formula": "CdO", "space_group": "Fm-3m", "lattice_lengths_A": [4.706, 4.706, 4.706], "face": "(100)", "cells_in_the_ending": 1, "outer_planes_before_relaxing": "CdO, CdO at 2.4 Å", "on_the_relaxed_bare_face": "each element's outermost atom lies at a depth of 0.0 Å for O and 0.0 Å for Cd", "note": "The lattice lengths are the unstrained crystal's, and the bare levels the strained film's.", "hse06_gap_eV": 0.88, "r2scan_rvv10_gap_without_spin_orbit_coupling_eV": 0.06, "spin_orbit_coupling_included": true, "bare_ionisation_energy_eV": 5.73, "bare_electron_affinity_eV": 4.85}, "fit": "5 cells of CdO(100) on 4 of SrTiO₃(100), with [031] along [010], in 60.9 Å² and 200 atoms; the film is strained by +4.9% and +4.9% in the plane and −4.0% along its normal", "values": {"valence_offset_eV": 0.0, "conduction_offset_eV": -2.46, "work_of_separation_J_per_m2": 1.58, "shortest_distance_across_A": 2.12, "interface_dipole_eV": -1.38, "alignment": "between types I and II, as the two valence edges are nearly level"}, "standard_errors": {}, "definitions": {"valence_offset_eV": "The film's valence edge less the substrate's.", "conduction_offset_eV": "The film's conduction edge less the substrate's.", "work_of_separation_J_per_m2": "The energy to part the interface into two relaxed slabs, with the film still strained.", "shortest_distance_across_A": "The shortest distance between an atom of the substrate and one of the film.", "interface_dipole_eV": "How far joining raises the film's levels against the substrate's, from where a common vacuum level puts them."}, "search": ["the learned potential PET-MAD, with D3's dispersion, relaxed 32 placings of 2 pairs of endings, and has a work of separation of 1.65 J/m² for this one", "SrTiO₃ ends, before relaxing and in one cell of its face, in TiO₂, SrO at 2.0 Å", "CdO ends, before relaxing and in one cell of its face, in CdO, CdO at 2.4 Å"], "other_endings": ["in the same DFT with SrTiO₃ ending in SrO, TiO₂ at 2.0 Å, which ranks 0.49 J/m² behind: valence offset +0.42 eV, conduction offset −2.04 eV, dipole +1.54 eV and work of separation 1.10 J/m², with a bare ionisation energy of 4.60 eV for SrTiO₃ and Cd–O nearest across (its joined cell's furthest atom, of Cd, moved 0.66 Å)"], "bonding": "shortest distance across 2.12 Å (O–Ti, the film's atom first); contacts within 1.17 times their covalent radii and 0.7 Å of both atoms' shortest: O–Ti 6.6 per nm² at 2.12–2.13 Å, Cd–O 6.6 per nm² at 2.25 Å", "structure": {"cell_A": [[7.804, 0.0, 0.0], [0.0, 7.804, 0.0], [0.0, 0.0, 53.76]], "symbols": "Sr O Ti O O Sr O Ti O O Sr O Ti O O Sr O Ti O O Sr O Ti O O Sr O Ti O O Sr O Ti O O Sr O Ti O O Sr O Ti O O Sr O Ti O O Sr O Ti O O Sr O Ti O O Sr O Ti O O Sr O Ti O O Sr O Ti O O Sr O Ti O O Sr O Ti O O Sr O Ti O O Sr O Ti O O Sr O Ti O O Cd O Cd O Cd O Cd O Cd O Cd O Cd O Cd O Cd O Cd O Cd O Cd O Cd O Cd O Cd O Cd O Cd O Cd O Cd O Cd O Cd O Cd O Cd O Cd O Cd O Cd O Cd O Cd O Cd O Cd O Cd O Cd O Cd O Cd O Cd O Cd O Cd O Cd O Cd O Cd O Cd O Cd O Cd O Cd O Cd O Cd O Cd O Cd O Cd O Cd O", "substrate_atoms": 100, "positions_from_the_learned_potential_A": [[0.0, 0.0, 7.07], [1.95, 1.95, 6.86], [1.95, 1.95, 8.76], [7.8, 1.95, 8.8], [1.95, 7.8, 8.8], [0.0, 0.0, 10.81], [1.95, 1.95, 10.77], [1.95, 1.95, 12.7], [0.0, 1.95, 12.7], [1.95, 0.0, 12.7], [0.0, 0.0, 14.66], [1.95, 1.95, 14.66], [1.95, 1.95, 16.61], [0.0, 1.95, 16.61], [1.95, 0.0, 16.61], [0.0, 0.0, 18.56], [1.95, 1.95, 18.56], [1.94, 1.93, 20.52], [0.02, 2.03, 20.54], [1.86, 0.01, 20.44], [7.8, 7.8, 22.45], [2.1, 1.91, 22.44], [2.03, 2.16, 24.38], [0.07, 1.99, 24.15], [1.89, 0.04, 24.46], [0.0, 3.9, 7.07], [1.95, 5.85, 6.86], [1.95, 5.85, 8.76], [7.8, 5.85, 8.8], [1.95, 3.9, 8.8], [0.0, 3.9, 10.81], [1.95, 5.85, 10.77], [1.95, 5.85, 12.7], [0.0, 5.85, 12.7], [1.95, 3.9, 12.7], [0.0, 3.9, 14.66], [1.95, 5.85, 14.66], [1.95, 5.85, 16.61], [0.0, 5.85, 16.61], [1.95, 3.9, 16.61], [0.0, 3.9, 18.56], [1.95, 5.85, 18.56], [1.97, 5.87, 20.52], [7.79, 5.77, 20.54], [2.03, 3.92, 20.54], [7.8, 3.9, 22.38], [2.0, 6.0, 22.44], [1.74, 5.93, 24.38], [7.74, 5.82, 24.15], [1.9, 3.97, 24.15], [3.91, 0.0, 7.07], [5.85, 1.95, 6.86], [5.85, 1.95, 8.76], [3.9, 1.95, 8.8], [5.85, 7.8, 8.8], [3.9, 0.0, 10.81], [5.85, 1.95, 10.77], [5.85, 1.95, 12.7], [3.9, 1.95, 12.7], [5.85, 0.0, 12.7], [3.9, 0.0, 14.66], [5.85, 1.95, 14.66], [5.85, 1.95, 16.61], [3.9, 1.95, 16.61], [5.85, 0.0, 16.61], [3.9, 0.0, 18.56], [5.85, 1.95, 18.56], [5.81, 1.93, 20.52], [3.92, 1.87, 20.44], [5.95, 7.79, 20.44], [3.9, 7.8, 22.64], [5.81, 1.8, 22.44], [6.06, 1.87, 24.38], [3.94, 2.02, 24.46], [5.92, 7.77, 24.46], [3.91, 3.9, 7.07], [5.85, 5.85, 6.86], [5.85, 5.85, 8.76], [3.9, 5.85, 8.8], [5.85, 3.9, 8.8], [3.9, 3.9, 10.81], [5.85, 5.85, 10.77], [5.85, 5.85, 12.7], [3.9, 5.85, 12.7], [5.85, 3.9, 12.7], [3.9, 3.9, 14.66], [5.85, 5.85, 14.66], [5.85, 5.85, 16.61], [3.9, 5.85, 16.61], [5.85, 3.9, 16.61], [3.9, 3.9, 18.56], [5.85, 5.85, 18.56], [5.84, 5.87, 20.52], [3.89, 5.93, 20.44], [5.78, 3.89, 20.54], [3.9, 3.9, 22.47], [5.71, 5.9, 22.44], [5.78, 5.65, 24.38], [3.87, 5.78, 24.46], [5.91, 3.84, 24.15], [0.79, 6.25, 46.88], [1.56, 0.78, 46.9], [1.56, 0.78, 44.65], [0.78, 6.25, 44.64], [0.78, 6.25, 42.4], [1.56, 0.78, 42.4], [1.56, 0.78, 40.14], [0.78, 6.25, 40.14], [0.78, 6.25, 37.88], [1.56, 0.78, 37.88], [1.56, 0.78, 35.62], [0.78, 6.25, 35.62], [0.78, 6.25, 33.37], [1.56, 0.78, 33.37], [1.56, 0.78, 31.11], [0.78, 6.25, 31.11], [0.8, 6.14, 28.84], [1.4, 0.76, 28.85], [1.65, 0.28, 26.7], [1.41, 5.79, 26.4], [2.35, 3.12, 46.88], [3.12, 5.47, 46.9], [3.12, 5.46, 44.65], [2.34, 3.12, 44.64], [2.34, 3.12, 42.4], [3.12, 5.47, 42.4], [3.12, 5.47, 40.14], [2.34, 3.12, 40.14], [2.34, 3.12, 37.88], [3.12, 5.47, 37.88], [3.12, 5.47, 35.62], [2.34, 3.12, 35.62], [2.34, 3.12, 33.37], [3.12, 5.47, 33.37], [3.12, 5.47, 31.11], [2.34, 3.12, 31.11], [2.24, 3.1, 28.84], [3.14, 5.3, 28.85], [3.62, 5.55, 26.7], [1.89, 2.49, 26.4], [5.47, 4.69, 46.88], [6.24, 7.03, 46.9], [6.25, 7.03, 44.65], [5.46, 4.69, 44.64], [5.46, 4.69, 42.4], [6.24, 7.03, 42.4], [6.24, 7.03, 40.14], [5.46, 4.69, 40.14], [5.46, 4.69, 37.88], [6.24, 7.03, 37.88], [6.24, 7.03, 35.62], [5.46, 4.69, 35.62], [5.46, 4.69, 33.37], [6.24, 7.03, 33.37], [6.24, 7.03, 31.11], [5.46, 4.69, 31.11], [5.56, 4.7, 28.84], [6.41, 7.05, 28.85], [6.16, 7.52, 26.7], [5.92, 5.31, 26.4], [7.03, 1.56, 46.88], [7.8, 3.91, 46.9], [0.0, 3.9, 44.65], [7.02, 1.56, 44.64], [7.02, 1.56, 42.4], [0.0, 3.91, 42.4], [0.0, 3.91, 40.14], [7.02, 1.56, 40.14], [7.02, 1.56, 37.88], [0.0, 3.91, 37.88], [0.0, 3.91, 35.62], [7.02, 1.56, 35.62], [7.02, 1.56, 33.37], [0.0, 3.91, 33.37], [0.0, 3.91, 31.11], [7.02, 1.56, 31.11], [7.0, 1.66, 28.84], [7.8, 3.9, 28.77], [0.0, 3.9, 26.39], [6.4, 2.02, 26.41], [3.91, 0.0, 46.88], [4.68, 2.34, 46.9], [4.68, 2.34, 44.65], [3.9, 0.0, 44.64], [3.9, 0.0, 42.4], [4.68, 2.34, 42.4], [4.68, 2.34, 40.14], [3.9, 0.0, 40.14], [3.9, 0.0, 37.88], [4.68, 2.34, 37.88], [4.68, 2.34, 35.62], [3.9, 0.0, 35.62], [3.9, 0.0, 33.37], [4.68, 2.34, 33.37], [4.68, 2.34, 31.11], [3.9, 0.0, 31.11], [3.9, 0.0, 29.03], [4.66, 2.51, 28.85], [4.19, 2.26, 26.7], [3.9, 0.0, 26.95]], "relaxed_positions_A": [[0.0, 0.0, 7.07], [1.95, 1.95, 6.86], [1.95, 1.95, 8.76], [7.8, 1.95, 8.8], [1.95, 7.8, 8.8], [0.0, 0.0, 10.81], [1.95, 1.95, 10.77], [1.95, 1.95, 12.7], [0.0, 1.95, 12.7], [1.95, 0.0, 12.7], [0.0, 0.0, 14.66], [1.95, 1.95, 14.66], [1.95, 1.95, 16.61], [0.0, 1.95, 16.61], [1.95, 0.0, 16.61], [0.0, 0.0, 18.56], [1.95, 1.95, 18.56], [1.95, 1.93, 20.5], [0.02, 2.01, 20.54], [1.88, 0.01, 20.46], [7.8, 7.8, 22.46], [2.09, 1.92, 22.46], [2.01, 2.13, 24.36], [0.07, 1.99, 24.19], [1.9, 0.04, 24.46], [0.0, 3.9, 7.07], [1.95, 5.85, 6.86], [1.95, 5.85, 8.76], [7.8, 5.85, 8.8], [1.95, 3.9, 8.8], [0.0, 3.9, 10.81], [1.95, 5.85, 10.77], [1.95, 5.85, 12.7], [0.0, 5.85, 12.7], [1.95, 3.9, 12.7], [0.0, 3.9, 14.66], [1.95, 5.85, 14.66], [1.95, 5.85, 16.61], [0.0, 5.85, 16.61], [1.95, 3.9, 16.61], [0.0, 3.9, 18.56], [1.95, 5.85, 18.56], [1.97, 5.86, 20.5], [7.79, 5.8, 20.54], [2.01, 3.92, 20.54], [7.8, 3.9, 22.39], [1.98, 6.0, 22.46], [1.77, 5.92, 24.36], [7.73, 5.81, 24.19], [1.89, 3.97, 24.19], [3.91, 0.0, 7.07], [5.85, 1.95, 6.86], [5.85, 1.95, 8.76], [3.9, 1.95, 8.8], [5.85, 7.8, 8.8], [3.9, 0.0, 10.81], [5.85, 1.95, 10.77], [5.85, 1.95, 12.7], [3.9, 1.95, 12.7], [5.85, 0.0, 12.7], [3.9, 0.0, 14.66], [5.85, 1.95, 14.66], [5.85, 1.95, 16.61], [3.9, 1.95, 16.61], [5.85, 0.0, 16.61], [3.9, 0.0, 18.56], [5.85, 1.95, 18.56], [5.82, 1.94, 20.5], [3.92, 1.9, 20.46], [5.92, 7.79, 20.46], [3.9, 7.8, 22.63], [5.82, 1.81, 22.46], [6.04, 1.89, 24.36], [3.94, 2.02, 24.46], [5.91, 7.76, 24.46], [3.91, 3.9, 7.07], [5.85, 5.85, 6.86], [5.85, 5.85, 8.76], [3.9, 5.85, 8.8], [5.85, 3.9, 8.8], [3.9, 3.9, 10.81], [5.85, 5.85, 10.77], [5.85, 5.85, 12.7], [3.9, 5.85, 12.7], [5.85, 3.9, 12.7], [3.9, 3.9, 14.66], [5.85, 5.85, 14.66], [5.85, 5.85, 16.61], [3.9, 5.85, 16.61], [5.85, 3.9, 16.61], [3.9, 3.9, 18.56], [5.85, 5.85, 18.56], [5.84, 5.87, 20.5], [3.89, 5.91, 20.46], [5.8, 3.89, 20.54], [3.9, 3.9, 22.47], [5.71, 5.88, 22.46], [5.79, 5.67, 24.36], [3.86, 5.78, 24.46], [5.92, 3.83, 24.19], [0.79, 6.24, 46.86], [1.56, 0.78, 46.88], [1.56, 0.78, 44.63], [0.78, 6.24, 44.62], [0.78, 6.24, 42.38], [1.56, 0.78, 42.38], [1.56, 0.78, 40.12], [0.78, 6.24, 40.12], [0.78, 6.24, 37.86], [1.56, 0.78, 37.86], [1.56, 0.78, 35.61], [0.78, 6.24, 35.61], [0.78, 6.24, 33.35], [1.56, 0.78, 33.35], [1.56, 0.78, 31.09], [0.78, 6.24, 31.09], [0.8, 6.14, 28.79], [1.4, 0.76, 28.86], [1.64, 0.29, 26.68], [1.4, 5.81, 26.45], [2.35, 3.12, 46.86], [3.12, 5.46, 46.88], [3.12, 5.46, 44.63], [2.34, 3.12, 44.62], [2.34, 3.12, 42.38], [3.12, 5.46, 42.38], [3.12, 5.46, 40.12], [2.34, 3.12, 40.12], [2.34, 3.12, 37.86], [3.12, 5.46, 37.86], [3.12, 5.46, 35.61], [2.34, 3.12, 35.61], [2.34, 3.12, 33.35], [3.12, 5.46, 33.35], [3.12, 5.46, 31.09], [2.34, 3.12, 31.09], [2.24, 3.1, 28.79], [3.15, 5.3, 28.86], [3.61, 5.54, 26.68], [1.91, 2.5, 26.45], [5.47, 4.68, 46.86], [6.24, 7.02, 46.88], [6.24, 7.02, 44.63], [5.46, 4.68, 44.62], [5.46, 4.68, 42.38], [6.24, 7.03, 42.38], [6.24, 7.03, 40.12], [5.46, 4.68, 40.12], [5.46, 4.68, 37.86], [6.24, 7.03, 37.86], [6.24, 7.03, 35.61], [5.46, 4.68, 35.61], [5.46, 4.68, 33.35], [6.24, 7.03, 33.35], [6.24, 7.03, 31.09], [5.46, 4.68, 31.09], [5.57, 4.7, 28.79], [6.41, 7.05, 28.86], [6.17, 7.51, 26.68], [5.9, 5.3, 26.45], [7.03, 1.56, 46.86], [7.8, 3.9, 46.88], [0.0, 3.9, 44.63], [7.02, 1.56, 44.62], [7.02, 1.56, 42.38], [-0.0, 3.9, 42.38], [-0.0, 3.9, 40.12], [7.02, 1.56, 40.12], [7.02, 1.56, 37.86], [-0.0, 3.9, 37.86], [-0.0, 3.9, 35.61], [7.02, 1.56, 35.61], [7.02, 1.56, 33.35], [-0.0, 3.9, 33.35], [-0.0, 3.9, 31.09], [7.02, 1.56, 31.09], [7.0, 1.67, 28.79], [7.8, 3.9, 28.79], [0.0, 3.9, 26.32], [6.4, 1.99, 26.45], [3.91, 0.0, 46.86], [4.68, 2.34, 46.88], [4.68, 2.34, 44.63], [3.9, 0.0, 44.62], [3.9, 0.0, 42.38], [4.68, 2.34, 42.38], [4.68, 2.34, 40.12], [3.9, 0.0, 40.12], [3.9, 0.0, 37.86], [4.68, 2.34, 37.86], [4.68, 2.34, 35.61], [3.9, 0.0, 35.61], [3.9, 0.0, 33.35], [4.68, 2.34, 33.35], [4.68, 2.34, 31.09], [3.9, 0.0, 31.09], [3.9, 0.0, 29.0], [4.66, 2.51, 28.86], [4.19, 2.27, 26.68], [3.9, 0.0, 26.94]], "largest_force_eV_per_A": 0.036}, "notes_on_the_results": {"warnings": ["r²SCAN all but closes CdO's gap, so its edges are less sure."]}, "run_times": ["structure search with the learned potential PET-MAD and D3 (200 atoms): 418 s on 16 vCPUs (Intel Xeon).", "r²SCAN+rVV10 potentials and edges of a bulk crystal in our DFT code, 2 runs (2 to 5 atoms): 4 to 6 s each on 16 vCPUs (AMD EPYC).", "HSE06 band edges of a bulk crystal in our DFT code, 2 runs (2 to 5 atoms): 5 s each on 16 vCPUs (AMD EPYC, Intel Xeon).", "r²SCAN+rVV10 relaxation of a slab in our DFT code, 5 runs (100 to 200 atoms): 45 to 697 s each on 16 vCPUs (AMD EPYC, Intel Xeon).", "r²SCAN+rVV10 single point of a slab in our DFT code, 2 runs (200 atoms): 371 to 382 s each on 60 vCPUs (Intel Xeon).", "r²SCAN+rVV10 single point of a slab in our DFT code, 3 runs (100 atoms): 44 to 73 s each on 16 vCPUs (AMD EPYC)."]}